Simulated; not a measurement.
{"formula": "RaGd2F8", "space_group": "C2/m", "property": "relaxed structure and formation energy", "method": {"name": "r²SCAN", "program": "dft", "known_error": "On oxides and halides in our tests, it missed measured formation enthalpies by 0.07 eV per atom and volumes by 1% on average."}, "notes": ["DFT took every step of the relaxation. No distortion of lower symmetry was looked for, except any that an order of spins or orbitals brings, so the crystal may be unstable against one.", "The values with spin–orbit coupling rest on a further run, with no atom moved and the spins started along c. All the others leave it out.", "The hull is built from a list of measured and predicted phases of these elements, in the same method. Most of those were relaxed by a learned potential and then loosely by DFT, which in a few left the potential's cell as it was.", "A label such as F1 counts that element's sites, in the structure's order.", "The formation energy is relative to bcc Ra, ferromagnetic hcp Gd and F₂ molecules.", "Our list of phases has no other structure of this formula, so none was compared.", "Nearly all the compounds of Ra from which the hull is built are copies of like elements' compounds, so a missing competing phase is likelier than usual.", "Radium has no stable isotope, so this crystal is radioactive.", "The gap of a halide in r²SCAN is typically 25 to 35% too narrow, by our tests.", "With spin–orbit coupling a gap in r²SCAN is usually too narrow, so it needn't be nearer the real one than the gap without.", "r²SCAN can choose the wrong magnetic order, or give one to a crystal that really has none."], "caution": "Some of these results are doubtful; see the notes after them.", "values": {"formation_energy_eV_per_atom": -4.346, "energy_above_hull_meV_per_atom": 0, "cohesive_energy_eV_per_atom": 5.85, "band_gap_eV": 6.18, "gap_is_direct": false, "least_direct_gap_eV": 6.6, "density_g_per_cm3": 6.98, "volume_Å3_per_atom": 14.98, "magnetic_order": "ferromagnetic", "kind_of_order_is_decided_in_this_method": false, "net_moment_μB_per_formula_unit": 14.0, "formation_energy_with_spin_orbit_eV_per_atom": -4.344, "band_gap_with_spin_orbit_eV": 5.95, "dimensions_of_bonding": 3, "is_polar": false, "nearest_neighbours_Å": {"Gd–F": 2.29, "Ra–F": 2.8}, "neighbours": {"Ra": "12 F at 2.80 to 2.99 Å [RaF₁₂ cuboctahedron]", "Gd": "8 F at 2.29 to 2.37 Å", "F1": "2 Gd at 2.29 Å (145° apart) and 1 Ra at 2.80 Å", "F2": "2 Gd at 2.30 Å (111° apart) and 1 Ra at 2.81 Å", "F3": "2 Gd at 2.32 and 2.37 Å (113° apart) and 2 Ra at 2.93 and 2.99 Å"}, "shortest_distances_of_other_pairs_Å": {"Gd–Gd": 3.78}, "lowest_mixture_of_other_formulas": [{"formula": "RaGdF5", "space_group": "C2/c", "share_of_atoms": 0.636, "formation_energy_eV_per_atom": -4.29, "structure_is_by_analogy": true}, {"formula": "GdF3", "space_group": "Pnma", "share_of_atoms": 0.364, "formation_energy_eV_per_atom": -4.412, "structure_is_by_analogy": true}], "energy_above_that_mixture_meV_per_atom": -11}, "structure": {"cell": {"a": 7.122, "b": 10.763, "c": 4.358, "beta": 99.4}, "sites": [["Ra", "2a", 0, 0, 0], ["Gd", "4h", 0, 0.3244, 0.5], ["F", "4g", 0, 0.2604, 0], ["F", "4i", 0.3933, 0, 0.2246], ["F", "8j", 0.1865, 0.1408, 0.5593]], "relaxed_in": "r²SCAN", "before_relaxation": {"source": "a guess, made by putting other elements into another crystal's structure, with its cell estimated from like compounds, by learned potentials and a fit to DFT's volumes", "space_group": "C2/m", "cell": {"a": 7.141, "b": 10.825, "c": 4.376, "beta": 99.65}, "sites": [["Ra", "2a", 0, 0, 0], ["Gd", "4h", 0, 0.3239, 0.5], ["F", "4g", 0, 0.2556, 0], ["F", "4i", 0.3879, 0, 0.2156], ["F", "8j", 0.1866, 0.1382, 0.563]]}}, "notes_on_the_results": {"notes": ["The lowest orders that were compared lie within 1 meV per magnetic atom of each other, so in this method the crystal would order only below about 10 K, if at all, unless other pairs of spins couple more strongly.", "Through its 12 F, Ra shares faces with 2 Ra and 4 Gd, edges with 4 Gd, and corners with 4 Gd. Through its 8 F, Gd shares faces with 2 Ra, edges with 2 Ra and 3 Gd, and corners with 2 Ra and 2 Gd.", "The relaxed crystal is itself among the listed phases, one built by analogy with a form of BaY₂F₈.", "The magnetic order is undecided, since the lowest states are too close to rank with confidence.", "The gap depends on the order: in r²SCAN and on the same k-points, another state, with opposed spins and no net moment, has a gap that is 0.14 eV wider.", "The band gap runs from the top of the valence bands at the zone-boundary point k = (0, 1, 0) in the majority spin to the bottom of the conduction bands at the zone-boundary point k = (0, 1, 0) in the other. The least direct gap within one spin lies at the zone-boundary point k = (0, 1, 0.5). Here k is in the reciprocal axes of the conventional cell."]}, "run_times": {"relaxation_and_ground_state": ["r²SCAN single point, 7 runs (11 atoms, spin-polarised): from 33 s (72 k-points, light settings) to 74 s (72 k-points) on 4 vCPUs (Intel Xeon), summing to 5.1 min.", "r²SCAN single point, 12 runs (spin-polarised): from 12 s (22 atoms, 45 k-points, light settings) to 70 s (11 atoms, 288 k-points) on 16 vCPUs (Intel Xeon), summing to 5.4 min.", "r²SCAN relaxation (11 atoms, 72 k-points, spin-polarised, 6 steps): 49 s on 16 vCPUs (Intel Xeon).", "r²SCAN single point with band energies, 3 runs (11 atoms, 288 k-points, spin-polarised): from 44 s (bands at 129 k-points) to 58 s (bands at 34 k-points) on 16 vCPUs (Intel Xeon), summing to 2.5 min.", "r²SCAN single point with band energies (11 atoms, 36 k-points, bands at 17 k-points, spin-polarised): 50 s on 4 vCPUs (Intel Xeon).", "r²SCAN+SOC single point with band energies, 2 runs (11 atoms, 36 k-points): 97 s (bands at 17 k-points) and 4.1 min (with a search for the band edges over many further k-points) on 16 vCPUs (Intel Xeon).", "Together these used 4.3 vCPU-hours."]}}